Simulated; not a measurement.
{"property": "cleavage with guests", "host": "RuAl", "host_structure": "B2", "plane": "(1 1 0)", "guest": "Sc on Ru sites", "coverage": "1.99 per nm², which is 1 in 4 of the plane's own cells", "series": ["The cleavage of B2 RuAl on (1 1 0), with guests on Ru sites, 1 in 4 cells", "The cleavage of B2 RuAl on (1 1 0), with Sc on Ru sites"], "definition": "The guests lie in an ordered sheet at the cut. The work of separation is the energy to part the crystal at a cut, per unit area, and so is the sum of the two new faces' energies. The rigid one moves the two sides apart with no atom relaxed, and the traction is its slope with the opening. The relaxed work's change for each guest is the guest's energy on the new face less that in the crystal, which is the segregation energy in Rice and Wang's theory of embrittlement. A negative one weakens the crystal. The number of guests is fixed, as in a fast fracture, and every cell is neutral. The relaxed work takes them from their lowest form in the crystal to their lowest on a face, and the rigid one parts the crystal as it has relaxed around them. The rigid values are those of one cut. The cut one layer further along, or one that leaves the guests on the other half, can be weaker. Other defects of the same atoms in the crystal, such as an interstitial guest beside a vacancy, weren't searched, and may be lower. The z axis is the plane's normal, so a slab's upper face is (1 1 0).", "method": "r²SCAN in VASP 6.6.1 (a patched build), on 56 sites that are 14.8 Å thick, in a cell of 7.30 × 7.30 Å at 71°, with about 12.5 Å of vacuum once they're apart. The learned potential PET-MAD ranked the plane's cuts, of which r²SCAN's lowest was taken, and searched the clean faces for a reconstruction in this cell. It then relaxed the guest from the faces' outermost Ru sites, and from each sort of Ru site in the crystal, in 22 relaxations. r²SCAN relaxed the lowest forms, and every value and structure here is DFT's. In the crystal the plane's lattice and the cell's lean were held, and its height relaxed on the coarser mesh, so the traction at no opening isn't quite zero. Moments were tried with the guest in the crystal. In the guest's relaxations, the host's own atoms were given moments only on a face whose clean form has some. Proposed forms in which a layer peels off were left out, since in a metastable crystal they begin another phase. So were clean faces on which the search's heat or hard shakes had put an atom on another element's site, or sunk one metal below another, which takes diffusion. The slab's middle, with 8 of its atoms, was held as in the crystal. The rest was relaxed on 12 k-points, and the energy is on 32 k-points, with Methfessel–Paxton smearing of 0.2 eV and, where its faces differ, a dipole correction. A relaxation had that only if the slab has a gap and its two vacuum levels differ by over 1 eV. The closed cell has the same points in the plane, and its cut was opened by lengthening its third vector, with fewer points along that as it opens, which can move the curve's tail by up to 3% of the work. All values are from plane waves to 600 eV and the PAW datasets Ru_sv_GW, Al and Sc_sv_GW. Stresses were corrected for the basis's Pulay stress. Moments, parallel on each face, were tried on any d elements among the atoms that lose bonds. A magnetic state is given if it's over 4 meV lower, so where moments are just setting in, a traction can be too high by a few per cent of the peak. PBEsol, RPBE and r²SCAN+rVV10 repeated the key energies, and the traction at r²SCAN's peak, as single points on its structures, strained to their own lattices, but for r²SCAN+rVV10, which is on r²SCAN's. The other functionals had the starting moments of r²SCAN's magnetic states, and tried no others. Bader's charges are from critic2. Neighbours are listed out to 3.15 Å, or to 1.22 times the nearest one's distance if that is more, and gaps are those on the k-mesh. There is no spin–orbit coupling, zero-point motion or temperature.", "known_errors": "Values of this sort haven't been checked against measurements. In a few tests, a finer k-mesh, a thicker slab or single points in a second code, our DFT code, moved a guest's change in the relaxed work by about 0.01 eV, or under 1% of its cell's work. A harder search of 9 random cases moved none by over 0.01 eV. Those forms are included, but a face, or a guest on a site, may have a lower one too. The changes in the rigid work and the traction depend far more on the guest's form, and on how it lies to the cut: with N in AlN, two equally low forms give the first as 0.0 and −1.0 eV. ", "doubts": ["Some of these results are doubtful; see the notes after them."], "change_in_the_relaxed_work_eV_per_guest": {"r2SCAN": -1.22, "PBEsol": -1.3, "RPBE": -1.12, "r2SCAN+rVV10": -1.3}, "agreement_on_that_change": "The methods agree on the sign. They span 0.18 eV, or 15% of their mean size.", "change_in_the_relaxed_work_percent": {"r2SCAN": -8.0, "PBEsol": -8.2, "RPBE": -8.4, "r2SCAN+rVV10": -7.6}, "change_in_the_rigid_work_eV_per_guest": {"r2SCAN": -0.77, "PBEsol": -0.81, "RPBE": -0.7, "r2SCAN+rVV10": -0.84}, "change_in_the_peak_traction_percent": {"r2SCAN": -8.2, "PBEsol": -6.9, "RPBE": -7.2, "r2SCAN+rVV10": -7.9}, "agreement_on_the_traction's_change": "The methods agree on the sign. They span 1.3 percentage points, or 17% of their mean size.", "relaxed_work_of_separation_J_per_m2": {"with_guests": {"r2SCAN": 4.48, "PBEsol": 4.65, "RPBE": 3.77, "r2SCAN+rVV10": 5.02}, "clean": {"r2SCAN": 4.87, "PBEsol": 5.06, "RPBE": 4.12, "r2SCAN+rVV10": 5.44}}, "peak_traction_GPa": {"with_guests": {"r2SCAN": 32.4, "PBEsol": 32.5, "RPBE": 27.9, "r2SCAN+rVV10": 33.7}, "clean": {"r2SCAN": 35.3, "PBEsol": 34.9, "RPBE": 30.1, "r2SCAN+rVV10": 36.6}}, "cut": {"bonds_broken_in_the_cell": "16 Ru–Al of 2.58 Å, 8 Ru–Ru of 2.98 Å, 8 Al–Al of 2.98 Å", "outermost_atoms": "4 Ru + 4 Al on both faces", "gap_between_its_atomic_planes_ang": 2.11}, "perfect_crystal_r2SCAN": {"space_group": "Pm-3m (221)", "conventional_cell_to_which_the_indices_refer": {"a_ang": 2.981}, "atoms": [{"element": "Ru", "neighbours_ang": "8 Al at 2.582, 6 Ru at 2.981", "bader_charge_e": -2.05}, {"element": "Al", "neighbours_ang": "8 Ru at 2.582, 6 Al at 2.981", "bader_charge_e": 2.05}]}, "guest_in_the_crystal_r2SCAN": {"distance_from_the_cut's_middle_ang": 1.07, "neighbours_ang": "2 Ru at 2.781, 8 Al at 2.797, 4 Ru at 2.887", "bader_charge_e": 1.38, "expansion_along_the_normal_ang": 0.11, "starts_on_the_coarser_mesh": [{"start": "one of the search's", "ended": "as the one given"}], "structure": {"cell_ang": [[5.962, -4.216, 0.0], [5.962, 4.216, 0.0], [0.0, -2.108, 14.865]], "atoms_ang": ["Ru 0.000 2.039 0.978", "Al -1.583 -0.002 1.249", "Ru 0.000 4.213 3.196", "Al -1.481 2.096 3.167", "Ru 0.000 6.320 5.301", "Al -1.465 4.217 5.345", "Ru 0.000 8.435 7.440", "Al -1.481 6.326 7.407", "Ru 0.000 10.542 9.545", "Al -1.479 8.421 9.568", "Ru 0.000 12.716 11.763", "Al -1.492 10.540 11.671", "Al -1.601 12.467 13.805", "Ru 2.981 2.107 1.081", "Al 1.583 -0.002 1.249", "Ru 2.936 4.215 3.263", "Al 1.481 2.096 3.167", "Ru 2.983 6.322 5.303", "Al 1.465 4.217 5.345", "Ru 2.983 8.433 7.438", "Al 1.481 6.326 7.407", "Ru 2.936 10.540 9.478", "Al 1.479 8.421 9.568", "Ru 2.981 12.648 11.660", "Al 1.492 10.540 11.671", "Ru 2.781 14.755 13.803", "Al 1.601 12.467 13.805", "Ru 5.962 2.175 0.985", "Al 4.470 -0.001 1.070", "Ru 5.962 4.215 3.225", "Al 4.483 2.118 3.173", "Ru 5.962 6.327 5.286", "Al 4.481 4.213 5.334", "Ru 5.962 8.428 7.455", "Al 4.497 6.322 7.396", "Ru 5.962 10.540 9.516", "Al 4.481 8.444 9.574", "Ru 5.962 12.580 11.756", "Al 4.379 10.541 11.492", "Ru 5.962 14.755 13.803", "Al 4.361 12.828 13.801", "Ru 8.943 2.107 1.081", "Al 7.454 -0.001 1.070", "Ru 8.988 4.215 3.263", "Al 7.441 2.118 3.173", "Ru 8.941 6.322 5.303", "Al 7.443 4.213 5.334", "Ru 8.941 8.433 7.438", "Al 7.427 6.322 7.396", "Ru 8.988 10.540 9.478", "Al 7.443 8.444 9.574", "Ru 8.943 12.648 11.660", "Al 7.545 10.541 11.492", "Ru 9.143 14.755 13.803", "Al 7.563 12.828 13.801", "Sc 0.000 14.755 13.803"]}}, "guest_on_a_face_r2SCAN": {"face": "upper", "height_over_the_host's_outermost_atom_ang": 0.42, "neighbours_ang": "2 Ru at 2.796, 4 Al at 2.850, 2 Al at 3.040, 2 Ru at 3.250", "bader_charge_e": 1.45, "moment_muB": 0.01, "work_function_eV": {"upper_face": 4.2, "lower_face": 4.78}, "moment_muB_per_cell": 1.71, "starts_on_the_coarser_mesh": [{"start": "one of the search's", "ended": "as the one given"}], "structure": {"cell_ang": [[5.962, -4.216, 0.0], [5.962, 4.216, 0.0], [0.0, 0.0, 25.1]], "atoms_ang": ["Ru 0.000 2.109 6.249", "Al -1.490 0.002 6.293", "Ru 0.000 4.216 8.371", "Al -1.489 2.109 8.351", "Ru 0.000 6.324 10.462", "Al -1.487 4.219 10.468", "Ru 0.000 8.432 12.574", "Al -1.490 6.324 12.574", "Ru 0.000 10.540 14.680", "Al -1.472 8.427 14.696", "Ru 0.000 12.670 16.879", "Al -1.490 10.540 16.803", "Al -1.612 12.462 18.859", "Ru 2.984 2.109 6.257", "Al 1.491 0.002 6.293", "Ru 2.981 4.216 8.373", "Al 1.490 2.109 8.351", "Ru 2.984 6.324 10.457", "Al 1.488 4.219 10.468", "Ru 2.981 8.432 12.574", "Al 1.491 6.324 12.574", "Ru 2.963 10.540 14.675", "Al 1.473 8.427 14.696", "Ru 2.981 12.648 16.758", "Al 1.491 10.540 16.803", "Ru 2.755 14.756 18.890", "Al 1.613 12.462 18.859", "Ru 5.962 2.109 6.253", "Al 4.472 0.000 6.293", "Ru 5.962 4.217 8.371", "Al 4.475 2.109 8.356", "Ru 5.962 6.324 10.452", "Al 4.474 4.213 10.468", "Ru 5.962 8.432 12.574", "Al 4.472 6.324 12.574", "Ru 5.962 10.540 14.676", "Al 4.490 8.437 14.696", "Ru 5.962 12.625 16.879", "Al 4.472 10.540 16.721", "Ru 5.962 14.756 18.946", "Al 4.350 12.834 18.859", "Ru 8.941 2.109 6.257", "Al 7.453 0.000 6.293", "Ru 8.943 4.216 8.373", "Al 7.449 2.109 8.356", "Ru 8.941 6.324 10.457", "Al 7.450 4.213 10.468", "Ru 8.943 8.432 12.574", "Al 7.453 6.324 12.574", "Ru 8.962 10.540 14.675", "Al 7.434 8.437 14.696", "Ru 8.943 12.648 16.758", "Al 7.453 10.540 16.721", "Ru 9.170 14.756 18.890", "Al 7.575 12.834 18.859", "Sc 0.000 14.756 19.371"]}}, "clean_slab_r2SCAN": {"work_function_eV": 4.8, "moment_muB_per_cell": 2.61, "largest_move_from_the_crystal's_sites_ang": 0.04}, "rigid_opening_with_guests_r2SCAN": {"columns": ["opening_ang", "energy_J_per_m2", "traction_GPa", "largest_moment_muB"], "rows": ["0 | 0.0 | 0.01 | –", "0.25 | 0.353 | 24.7 | –", "0.45 | 0.927 | 31.6 | 0.28", "0.57 | 1.312 | 32.4 | 0.36", "0.65 | 1.57 | 32.1 | 0.4", "0.9 | 2.323 | 27.8 | 0.47", "1.4 | 3.416 | 16.4 | 0.48", "2.2 | 4.238 | 5.87 | 0.45", "apart | 4.63 | – | 0.46"]}, "rigid_opening_clean_r2SCAN": {"columns": ["opening_ang", "energy_J_per_m2", "traction_GPa", "largest_moment_muB"], "rows": ["0 | 0.0 | 0.04 | –", "0.25 | 0.389 | 27.1 | –", "0.45 | 1.019 | 34.6 | –", "0.53 | 1.299 | 35.3 | –", "0.65 | 1.712 | 34.2 | 0.27", "0.9 | 2.511 | 29.4 | 0.34", "1.4 | 3.653 | 16.9 | 0.35", "2.2 | 4.492 | 5.88 | 0.33", "apart | 4.876 | – | 0.32"]}, "notes_on_the_results": {"doubts": ["From either of two starts, a single point for PBEsol's value kept under half the moments of the state that it repeats, so it may be another magnetic state's.", "From either of two starts, a single point for RPBE's value kept under half the moments of the state that it repeats, so it may be another magnetic state's.", "r²SCAN gave the host's atoms at the faces moments of up to 0.46 μB, though the crystal isn't a magnet. It tends to overstate metals' magnetism."]}, "run_times": ["r²SCAN relaxation of the crystal, in VASP (2 atoms): 242 s on 16 vCPUs (AMD EPYC).", "a search of cuts and their faces on the learned potential PET-MAD (14 atoms): 96 s on 16 vCPUs (AMD EPYC).", "r²SCAN relaxation of a slab, in VASP, 2 runs (14 atoms): 678 to 755 s each on 16 vCPUs (AMD EPYC, Intel Xeon).", "r²SCAN relaxation of a slab, from a shake, in VASP (14 atoms): 1,520 s on 16 vCPUs (AMD EPYC).", "a search of faces in a wider cell on the learned potential PET-MAD (56 atoms): 302 s on 16 vCPUs (AMD EPYC).", "r²SCAN relaxation of a slab, in VASP, 3 runs (56 atoms): 4,438 to 8,509 s each on 32 vCPUs (AMD EPYC, Intel Xeon).", "r²SCAN relaxation of a slab, from a shake, in VASP (56 atoms): 13,866 s on 32 vCPUs (AMD EPYC).", "a search of a guest's sites on the learned potential PET-MAD (56 atoms): 80 s on 16 vCPUs (AMD EPYC).", "r²SCAN single point of the closed cell, in VASP, 3 runs (56 atoms): 1,090 to 3,000 s each on 32 vCPUs (AMD EPYC).", "r²SCAN single point of a slab, in VASP, 6 runs (56 atoms): 4,129 to 11,036 s each on 32 vCPUs (AMD EPYC, Intel Xeon).", "r²SCAN single point of a partly opened cut, in VASP, 14 runs (56 atoms): 2,209 to 9,439 s each on 32 vCPUs (AMD EPYC, Intel Xeon).", "PBEsol relaxation of the crystal, in VASP (2 atoms): 28 s on 16 vCPUs (AMD EPYC).", "PBEsol single point of the closed cell, in VASP, 2 runs (56 atoms): 920 to 1,407 s each on 32 vCPUs (AMD EPYC).", "PBEsol single point of a slab, in VASP, 8 runs (56 atoms): 2,849 to 6,382 s each on 32 vCPUs (AMD EPYC, Intel Xeon).", "PBEsol single point of a partly opened cut, in VASP, 3 runs (56 atoms): 1,486 to 5,189 s each on 32 vCPUs (AMD EPYC, Intel Xeon).", "RPBE relaxation of the crystal, in VASP (2 atoms): 31 s on 16 vCPUs (AMD EPYC).", "RPBE single point of the closed cell, in VASP, 2 runs (56 atoms): 760 to 1,769 s each on 32 vCPUs (Intel Xeon).", "RPBE single point of a slab, in VASP, 8 runs (56 atoms): 4,161 to 8,494 s each on 32 vCPUs (AMD EPYC, Intel Xeon).", "RPBE single point of a partly opened cut, in VASP, 3 runs (56 atoms): 1,496 to 6,564 s each on 32 vCPUs (AMD EPYC).", "r²SCAN+rVV10 single point of the closed cell, in VASP, 2 runs (56 atoms): 1,974 to 2,392 s each on 32 vCPUs (AMD EPYC, Intel Xeon).", "r²SCAN+rVV10 single point of a slab, in VASP, 6 runs (56 atoms): 3,779 to 11,205 s each on 32 vCPUs (AMD EPYC, Intel Xeon).", "r²SCAN+rVV10 single point of a partly opened cut, in VASP, 2 runs (56 atoms): 1,692 to 4,276 s each on 32 vCPUs (AMD EPYC, Intel Xeon).", "r²SCAN relaxation of the crystal with its guest, in VASP (56 atoms): 5,883 s on 32 vCPUs (AMD EPYC).", "r²SCAN trial of moments, in VASP (56 atoms): 3,159 s on 32 vCPUs (AMD EPYC)."]}